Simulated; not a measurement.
{"formula": "Ti2Ir3Sn2", "space_group": "R3m", "property": "magnetic ground state among collinear orders", "method": {"name": "r²SCAN", "program": "dft", "known_error": "On metals with no moment on V to Ni or in an f shell in our tests, it told rightly whether a magnet has a net moment or is an antiferromagnet in 4 of 7, gave moments to 7 of 18 that have no magnetic order, and made weak magnets' moments several times too large. Its competing phases and elements may have used any of our builds. Put on one zero, their energies agreed within 0.13 meV per atom in nine of ten, but about one magnetic run in fifty ended in another state."}, "notes": ["The moments are spins alone, and a site's is that within a sphere whose radius is about 0.4 of its atom's shortest bond.", "A label such as Ti1 counts that element's sites, in the structure's order.", "The values with spin–orbit coupling rest on a further run, with no atom moved and the spins started along c. All the others leave it out.", "The polarisation is averaged over about 0.1 eV.", "The magnetic orders were compared without spin–orbit coupling, which is strong on Ir, and can change which is lowest."], "caution": "Some of these results are doubtful; see the notes after them.", "structure": {"cell": {"a": 4.414, "c": 21.591}, "sites": [["Ti", "3a", 0, 0, 0], ["Ti", "3a", 0, 0, 0.4929], ["Ir", "3a", 0, 0, 0.1238], ["Ir", "3a", 0, 0, 0.6197], ["Ir", "3a", 0, 0, 0.8697], ["Sn", "3a", 0, 0, 0.2532], ["Sn", "3a", 0, 0, 0.742]], "relaxed_in": "r²SCAN", "starting_structure": "a guess, made by putting other elements into another crystal's structure, and relaxing or resizing it with learned potentials"}, "values": {"magnetic_order": "ferromagnetic", "kind_of_order_is_decided_in_this_method": true, "net_moment_μB_per_formula_unit": 1.0, "magnetisation_T": 0.096, "site_moments_μB": {"Ti1": 0.28, "Ti2": 0.13, "Ir1": 0.07, "Ir2": 0.09, "Ir3": 0.34}, "spin_polarisation_at_fermi_level_percent": 97, "whole_band_gap_of_the_insulating_spin_eV": 0.65, "with_spin_orbit": {"sizes_of_spin_moments_μB": {"Ti": {"from": 0.13, "to": 0.25}, "Ir": {"from": 0.07, "to": 0.33}}, "net_spin_moment_μB_per_formula_unit": 0.95}, "without_it_on_the_same_k_points": {"sizes_of_spin_moments_μB": {"Ti": {"from": 0.14, "to": 0.27}, "Ir": {"from": 0.07, "to": 0.34}}, "net_spin_moment_μB_per_formula_unit": 1.0}, "list_of_orders": [{"order": "parallel spins", "energy_meV_per_magnetic_atom": 0}, {"order": "another order (0.1 μB on Ti)", "energy_meV_per_magnetic_atom": 11.3}, {"order": "spins opposed in 2/3 of the Ti1–Ti1 pairs at 4.41 Å, 2/3 of the Ir3–Ir3 pairs at 4.41 Å and all of the Ir3–Ti1 pairs at 6.72 Å (0.2 μB on Ti)", "energy_meV_per_magnetic_atom": 13.8}]}, "ground_state": {"method": "r²SCAN", "program": "dft", "energy_above_hull_meV_per_atom": 44}, "notes_on_the_results": {"notes": ["By their coarse meshes of k-points, the list's energies can be several meV off.", "DFT often gives a metal weak moments that the real one lacks, so this one's may not be real.", "This is the lowest state found from ten collinear starts. The list's distances and energies, per magnetic atom, are from rougher runs with fewer k-points, on the structure relaxed from parallel spins. With the two compared states relaxed and with the full k-points, the best other state lies 10.4 meV per magnetic atom higher. The list leaves out further states, from +14.4 up. The atoms that count as magnetic here are half of the Ti and 1/3 of the Ir.", "It is a half-metal, with its gap in the minority spin."]}}